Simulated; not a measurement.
{"formula": "Y8NiAl3", "space_group": "P6_3mc", "property": "orbital make-up of the electronic states", "method": {"name": "r²SCAN, with Löwdin's projections of the states", "program": "our DFT code", "known_error": "In our tests on 61 crystals, our DFT code and VASP agreed within 0.05 eV on a centre and 1 point on a share nine times in ten, but another choice of orbitals often changes a share by 10 to 60% of itself, and typically moves a centre by 0.1 eV, or by 0.3 for an early metal's d and 0.7 for a metal's p."}, "notes": ["Our DFT code projects the states on free atoms' orbitals, made orthogonal by Löwdin's method, and our own script averages over energy, so counts and shares are approximate.", "A shell's centre is the mean energy of the middle 80% of its filled states, over all its element's atoms, and its marks are the means around their 10% and 90% points. Its count includes its share of the bonds, so a formally empty shell has one too.", "Energies are from the Fermi level, and states are counted down to −12 eV, or −17 for Y 4d and Al 3p. A shell may have gaps between its marks, so its centre is a mean and needn't be a level. Weight in a distant band can pull a mark far out, and the centre too.", "Densities of states are of both spins, and are converged to about 5%, except beside narrow peaks and in dips. Those at the Fermi level are averaged over about 0.1 eV, so beside a steep edge they take in its tail.", "The rest of the states lies in shells that aren't named, such as most elements' outer s, or in no orbital, as between the atoms. Most metals' empty p shells aren't projected on, so their neighbours' counts and shares take in part of that weight.", "The d shell of Y is wide enough to take in part of the neighbours' states, so its weight in the filled states and at the Fermi level can be too high."], "structure": {"cell": {"a": 10.286, "c": 6.845}, "sites": [["Y", "2a", 0, 0, 0], ["Y", "2b", "1/3", "2/3", 0.1026], ["Y", "6c", 0.1735, 0.8265, 0.7717], ["Y", "6c", 0.4678, 0.5322, 0.4823], ["Ni", "2b", "1/3", "2/3", 0.7118], ["Al", "6c", 0.1638, 0.8362, 0.243]], "relaxed_in": "r²SCAN", "starting_structure": "a guess, made by putting other elements into another crystal's structure, and relaxing or resizing it with learned potentials"}, "values": {"filled_shells": {"Y 4d": {"electrons_per_atom": 2.1, "centre_eV": -1.62, "lower_mark_eV": -3.9, "upper_mark_eV": -0.5}, "Ni 3d": {"electrons_per_atom": 8.8, "centre_eV": -2.2, "lower_mark_eV": -2.5, "upper_mark_eV": -1.7}, "Al 3p": {"electrons_per_atom": 2.5, "centre_eV": -1.78, "lower_mark_eV": -3.2, "upper_mark_eV": -0.7}}, "states_at_the_fermi_level_per_eV_per_atom": 0.63, "mean_states_per_eV_per_atom_in_ranges_from_the_fermi_level": {"−1.5 to 0 eV": 0.77, "−0.3 to 0 eV": 0.28, "0 to 0.3 eV": 0.89, "0 to 1.5 eV": 1.05}, "shares_at_the_fermi_level_percent": {"Y 4d": 72, "Al 3p": 11, "Ni 3d": 4, "the rest": 13}, "states_at_the_fermi_level_per_eV_per_atom_of_its_element": {"Y 4d": 0.68, "Ni 3d": 0.29, "Al 3p": 0.28}}, "ground_state": {"method": "r²SCAN", "program": "our DFT code", "energy_above_hull_meV_per_atom": 0, "magnetic_order": "none"}, "notes_on_the_results": {"notes": ["Within 1.5 eV of the Fermi level the density of states, per eV and atom and averaged over about 0.1 eV, is highest (1.55) at +0.35 eV. It stays above half of that from +0.12 to +1.18 eV. Within 1.5 eV of the Fermi level it is lowest (0.093) at −0.25 eV."]}, "run_times": {"this_property": ["Our DFT code, r²SCAN single point with density of states (24 atoms, 80 k-points, 640-point k-mesh for the density of states): 95 s on 16 vCPUs (AMD EPYC)."]}}